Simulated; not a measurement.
{"series": "Interstitials diffusing along the coincidence interface of tetragonal MoSi2(110) with Si-terminated 3C-SiC(111)", "what_changes": "the moving element", "about": "These values are gathered from the members' own records, and the series may have further members that aren't given here. A pair of members is compared in the methods that have both. The methods disagree on it if two put it in opposite orders, each by more than any stated margin, and it's otherwise too close to tell if one is within that margin. Signs are counted likewise. A percentage is null where the mean size is within the margin. Agreement between methods doesn't show that they're right.", "quantities": [{"quantity": "migration barrier in the easiest direction, in eV", "methods_and_checks": ["r²SCAN forms and saddles in the DFT code, from a learned potential's search, with the other methods as single points on those structures, scaled to their own lattices. They're at 0 K, with one defect in a small periodic cell. Each migration barrier counts from the lowest state in its own cell, so an interface that binds the mover can have a higher one than the crystal and still carry more. A migration barrier leaves out the cost of forming the defect. Antisites weren't sought beside a guest, while one of the host's own defects stands for any small group that was found with that atom less or more. Guests weren't tried inside the liner or cap. This sort missed its lab check, of activation energies along wires' interfaces. Differences between liners or caps were off by 0.39 eV, or 128% of their measured size. Real liners and caps are often amorphous, and ours are crystals."], "members": [{"member": "H as an interstitial", "r²SCAN": 1.0, "PBEsol": 1.1, "RPBE": 1.0}, {"member": "B as an interstitial", "r²SCAN": 1.93, "PBEsol": 1.75, "RPBE": 1.65}, {"member": "C as an interstitial", "r²SCAN": 2.62, "PBEsol": 2.17, "RPBE": 2.24}, {"member": "N as an interstitial", "r²SCAN": 2.39, "PBEsol": 1.94, "RPBE": 1.99}, {"member": "O as an interstitial", "r²SCAN": 2.03, "PBEsol": 1.86, "RPBE": 1.88}, {"member": "F as an interstitial", "r²SCAN": 1.84, "PBEsol": 1.54, "RPBE": 1.57}, {"member": "the Si interstitial", "r²SCAN": 0.89, "PBEsol": 0.83, "RPBE": 0.82}, {"member": "the Mo interstitial", "note": "At the interface its lowest form is Si on Mo and what that has displaced, which in r²SCAN is 0.10 eV under the lowest listed one with no antisite. For the Mo interstitial, at the interface: its lowest form has an atom on another element's site, and might come apart. For the Mo interstitial, at the interface: its highest hop along [-111] moves 4 atoms at once, by 6.8 Å in all, in a cell only 9.0 Å wide, so its barrier may depend on that width.", "r²SCAN": 2.52, "PBEsol": 2.4, "RPBE": 2.26}], "agreement": {"margin": 0.05, "all methods": {"on_each_member's_sign": {"agree": 8, "disagree": 0}, "on_each_pair's_order": {"agree": 27, "disagree": 1}}, "PBEsol against r²SCAN": {"on_each_member's_sign": {"agree": 8, "disagree": 0}, "on_each_pair's_order": {"agree": 27, "disagree": 1}, "mean_difference": -0.204, "mean_absolute_difference_as_percent_of_the_mean_size": 12.0, "mean_absolute_difference_in_changes_between_members_as_percent_of_their_mean_size": 29.6}, "RPBE against r²SCAN": {"on_each_member's_sign": {"agree": 8, "disagree": 0}, "on_each_pair's_order": {"agree": 27, "disagree": 0, "too_close_to_tell": 1}, "mean_difference": -0.226, "mean_absolute_difference_as_percent_of_the_mean_size": 11.9, "mean_absolute_difference_in_changes_between_members_as_percent_of_their_mean_size": 22.1}}}, {"quantity": "segregation energy of the lowest state, in eV (negative where it's bound)", "methods_and_checks": ["r²SCAN forms and saddles in the DFT code, from a learned potential's search, with the other methods as single points on those structures, scaled to their own lattices. They're at 0 K, with one defect in a small periodic cell. Each migration barrier counts from the lowest state in its own cell, so an interface that binds the mover can have a higher one than the crystal and still carry more. A migration barrier leaves out the cost of forming the defect. Antisites weren't sought beside a guest, while one of the host's own defects stands for any small group that was found with that atom less or more. Guests weren't tried inside the liner or cap. This sort missed its lab check, of activation energies along wires' interfaces. Differences between liners or caps were off by 0.39 eV, or 128% of their measured size. Real liners and caps are often amorphous, and ours are crystals. The perfect crystal's energy, from which a segregation energy counts, is corrected to a cell of 432 sites, by a method's own change there, or else by that of r²SCAN (or RPBE, for RPBE+D4). In MoSi2 and WSi2 a defect's energy can converge slowly with the cell's size. So a weak binding's sign may differ at a lower coverage. "], "members": [{"member": "H as an interstitial", "r²SCAN": -1.25, "RPBE": -1.16}, {"member": "B as an interstitial", "r²SCAN": -1.5, "PBEsol": -1.39, "RPBE": -1.4}, {"member": "C as an interstitial", "r²SCAN": -4.67, "PBEsol": -4.04, "RPBE": -4.14}, {"member": "N as an interstitial", "r²SCAN": -4.96, "PBEsol": -4.17, "RPBE": -4.2}, {"member": "O as an interstitial", "r²SCAN": -4.56, "PBEsol": -4.03, "RPBE": -4.05}, {"member": "F as an interstitial", "r²SCAN": -4.63, "PBEsol": -4.46, "RPBE": -4.3}, {"member": "the Si interstitial", "r²SCAN": -2.67, "PBEsol": -2.57, "RPBE": -2.52}, {"member": "the Mo interstitial", "note": "At the interface its lowest form is Si on Mo and what that has displaced, which in r²SCAN is 0.10 eV under the lowest listed one with no antisite. For the Mo interstitial, at the interface: its lowest form has an atom on another element's site, and might come apart. For the Mo interstitial, at the interface: its highest hop along [-111] moves 4 atoms at once, by 6.8 Å in all, in a cell only 9.0 Å wide, so its barrier may depend on that width.", "r²SCAN": -5.17, "PBEsol": -4.86, "RPBE": -4.63}]}, {"quantity": "migration barrier in the easiest direction less the perfect crystal's, in eV", "methods_and_checks": ["r²SCAN forms and saddles in the DFT code, from a learned potential's search, with the other methods as single points on those structures, scaled to their own lattices. They're at 0 K, with one defect in a small periodic cell. Each migration barrier counts from the lowest state in its own cell, so an interface that binds the mover can have a higher one than the crystal and still carry more. A migration barrier leaves out the cost of forming the defect. Antisites weren't sought beside a guest, while one of the host's own defects stands for any small group that was found with that atom less or more. Guests weren't tried inside the liner or cap. This sort missed its lab check, of activation energies along wires' interfaces. Differences between liners or caps were off by 0.39 eV, or 128% of their measured size. Real liners and caps are often amorphous, and ours are crystals."], "members": [{"member": "H as an interstitial", "r²SCAN": 0.64, "PBEsol": 0.68, "RPBE": 0.64}, {"member": "B as an interstitial"}, {"member": "C as an interstitial", "r²SCAN": 2.1, "PBEsol": 1.76, "RPBE": 1.88}, {"member": "N as an interstitial", "r²SCAN": 1.43, "PBEsol": 1.0, "RPBE": 1.12}, {"member": "O as an interstitial", "PBEsol": 0.99, "RPBE": 1.07}, {"member": "F as an interstitial", "r²SCAN": 1.38, "PBEsol": 1.3, "RPBE": 1.28}, {"member": "the Si interstitial", "r²SCAN": 0.47, "PBEsol": 0.42, "RPBE": 0.44}, {"member": "the Mo interstitial", "note": "At the interface its lowest form is Si on Mo and what that has displaced, which in r²SCAN is 0.10 eV under the lowest listed one with no antisite. For the Mo interstitial, at the interface: its lowest form has an atom on another element's site, and might come apart. For the Mo interstitial, at the interface: its highest hop along [-111] moves 4 atoms at once, by 6.8 Å in all, in a cell only 9.0 Å wide, so its barrier may depend on that width."}]}, {"quantity": "activation energy of that mover's dilute flux in the easiest direction less the perfect crystal's, in eV (with the segregation energy counted)", "methods_and_checks": ["r²SCAN forms and saddles in the DFT code, from a learned potential's search, with the other methods as single points on those structures, scaled to their own lattices. They're at 0 K, with one defect in a small periodic cell. Each migration barrier counts from the lowest state in its own cell, so an interface that binds the mover can have a higher one than the crystal and still carry more. A migration barrier leaves out the cost of forming the defect. Antisites weren't sought beside a guest, while one of the host's own defects stands for any small group that was found with that atom less or more. Guests weren't tried inside the liner or cap. This sort missed its lab check, of activation energies along wires' interfaces. Differences between liners or caps were off by 0.39 eV, or 128% of their measured size. Real liners and caps are often amorphous, and ours are crystals. The perfect crystal's energy, from which a segregation energy counts, is corrected to a cell of 432 sites, by a method's own change there, or else by that of r²SCAN (or RPBE, for RPBE+D4). In MoSi2 and WSi2 a defect's energy can converge slowly with the cell's size. So a weak binding's sign may differ at a lower coverage. "], "members": [{"member": "H as an interstitial", "r²SCAN": -0.61, "PBEsol": -0.49, "RPBE": -0.52}, {"member": "B as an interstitial", "r²SCAN": -1.73, "PBEsol": -1.58, "RPBE": -1.55}, {"member": "C as an interstitial", "r²SCAN": -2.58, "PBEsol": -2.28, "RPBE": -2.26}, {"member": "N as an interstitial", "r²SCAN": -3.53, "PBEsol": -3.17, "RPBE": -3.08}, {"member": "O as an interstitial", "r²SCAN": -3.39, "PBEsol": -3.04, "RPBE": -2.98}, {"member": "F as an interstitial", "r²SCAN": -3.26, "PBEsol": -3.16, "RPBE": -3.02}, {"member": "the Si interstitial", "r²SCAN": -2.2, "PBEsol": -2.15, "RPBE": -2.08}, {"member": "the Mo interstitial", "note": "At the interface its lowest form is Si on Mo and what that has displaced, which in r²SCAN is 0.10 eV under the lowest listed one with no antisite. For the Mo interstitial, at the interface: its lowest form has an atom on another element's site, and might come apart. For the Mo interstitial, at the interface: its highest hop along [-111] moves 4 atoms at once, by 6.8 Å in all, in a cell only 9.0 Å wide, so its barrier may depend on that width.", "r²SCAN": -4.03, "PBEsol": -3.69, "RPBE": -3.63}], "agreement": {"margin": 0.05, "all methods": {"on_each_member's_sign": {"agree": 8, "disagree": 0}, "on_each_pair's_order": {"agree": 26, "disagree": 1, "too_close_to_tell": 1}}, "PBEsol against r²SCAN": {"on_each_member's_sign": {"agree": 8, "disagree": 0}, "on_each_pair's_order": {"agree": 26, "disagree": 1, "too_close_to_tell": 1}, "mean_difference": 0.221, "mean_absolute_difference_as_percent_of_the_mean_size": 8.3, "mean_absolute_difference_in_changes_between_members_as_percent_of_their_mean_size": 11.4}, "RPBE against r²SCAN": {"on_each_member's_sign": {"agree": 8, "disagree": 0}, "on_each_pair's_order": {"agree": 27, "disagree": 0, "too_close_to_tell": 1}, "mean_difference": 0.276, "mean_absolute_difference_as_percent_of_the_mean_size": 10.4, "mean_absolute_difference_in_changes_between_members_as_percent_of_their_mean_size": 12.7}}}]}